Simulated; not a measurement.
{"formula": "Bi(TeO3)F", "space_group": "Pca2_1", "property": "elastic stiffness", "method": {"name": "r²SCAN, from the stresses under strains of about 1% with the atoms relaxed, at 0 K", "program": "dft", "known_error": "In our tests of r²SCAN on semiconductors and insulators without moments, the bulk modulus was typically 6% from the measured one (167 crystals), and the shear modulus 4%, mostly too high (57)."}, "notes": ["The constants are the independent ones, in Voigt's notation, with x along a and y in the plane of a and b.", "The first three moduli are a polycrystal's, as Hill's means of Reuss's and Voigt's bounds, and they give the sound speeds and the Debye temperature. The hydrostatic bulk modulus is a single crystal's, in the limit of zero pressure. The minimum conductivity is Cahill's estimate of what vibrations alone would carry in the same solid fully disordered, at high temperature, and isn't the crystal's.", "An elastically stable crystal can still have unstable vibrations.", "The values leave out spin–orbit coupling.", "The remaining notes are on the crystal's structure and ground state.", "With spin–orbit coupling a gap in r²SCAN is usually too narrow, so it needn't be nearer the real one than the gap without."], "caution": "Some of these results are doubtful; see the notes after them.", "values": {"bulk_modulus_GPa": 59.9, "shear_modulus_GPa": 24.3, "young_modulus_GPa": 64.2, "poisson_ratio": 0.32, "elastically_stable": true, "elastic_constants_GPa": {"C11": 96.3, "C12": 39.2, "C13": 38.9, "C22": 125, "C23": 24.9, "C33": 113, "C44": 9.1, "C55": 34.0, "C66": 20.3}, "density_g_per_cm3": 7.35, "hydrostatic_bulk_modulus_GPa": 59.8, "bulk_modulus_bounds_GPa": [59.8, 60.0], "shear_modulus_bounds_GPa": [20.5, 28.1], "universal_anisotropy_index": 1.8, "bulk_over_shear_modulus": 2.47, "young_moduli_along_x_y_z_GPa": [75.0, 108, 96.0], "linear_compressibilities_along_x_y_z_per_TPa": [6.07, 4.95, 5.69], "longitudinal_sound_speed_km_per_s": 3.54, "transverse_sound_speed_km_per_s": 1.82, "mean_sound_speed_km_per_s": 2.04, "debye_temperature_K": 245, "minimum_lattice_thermal_conductivity_W_per_m_K": 0.65}, "structure": {"cell": {"a": 6.718, "b": 7.147, "c": 7.597}, "sites": [["Bi", "4a", 0.1512, 0.1601, 0], ["Te", "4a", 0.1893, 0.6453, 0.1773], ["O", "4a", 0.0582, 0.2309, 0.7041], ["O", "4a", 0.0871, 0.4667, 0.0174], ["O", "4a", 0.2042, 0.8239, 0.5195], ["F", "4a", 0.0748, 0.1579, 0.3124]], "relaxed_in": "r²SCAN", "starting_structure": "a guess, made by putting other elements into another crystal's structure, and relaxing or resizing it with learned potentials"}, "ground_state": {"method": "r²SCAN", "program": "dft", "energy_above_hull_meV_per_atom": 0, "magnetic_order": "none"}, "notes_on_the_results": {"notes": ["The crystal is so anisotropic that its polycrystal's shear modulus, and what follows from that, is only a rough guide.", "The remaining notes are on the crystal's structure and ground state.", "Without spin–orbit coupling, a wide gap in r²SCAN of an oxide of Bi is typically within about 10% of the measured edge of absorption."]}, "run_times": {"this_property": ["r²SCAN relaxation in a fixed cell for the elastic constants, 7 runs (24 atoms, 54 k-points): from 13 s (1 step) to 65 s (8 steps) on 16 vCPUs, summing to 5.1 min."]}}